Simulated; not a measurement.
{"series": "Guests in HfC, between the sites", "what_changes": "the guest", "about": "These values are gathered from the members' own records, and the series may have further members that aren't given here. A pair of members is compared in the methods that have both. The methods disagree on it if two put it in opposite orders, each by more than any stated margin, and it's otherwise too close to tell if one is within that margin. Signs are counted likewise. A percentage is null where the mean size is within the margin. Agreement between methods doesn't show that they're right.", "quantities": [{"quantity": "the solution energy from the guest's element, in eV", "methods_and_checks": ["Calculated in the DFT code at 0 K, at r²SCAN's structures, which began from a learned potential's search. The other methods are single points. These solution energies haven't been checked against measurements."], "members": [{"member": "Li", "r²SCAN": 3.57, "PBEsol": 3.64, "RPBE": 3.64, "optB86b-vdW": 3.6}, {"member": "Be", "r²SCAN": 2.83, "PBEsol": 2.75, "RPBE": 2.73, "optB86b-vdW": 2.78}, {"member": "Na", "r²SCAN": 8.69, "PBEsol": 8.98, "RPBE": 8.94, "optB86b-vdW": 8.78}, {"member": "Mg", "r²SCAN": 7.69, "PBEsol": 7.93, "RPBE": 7.71, "optB86b-vdW": 7.73}, {"member": "Al", "r²SCAN": 6.26, "PBEsol": 6.45, "RPBE": 6.18, "optB86b-vdW": 6.32}, {"member": "Si", "r²SCAN": 5.62, "PBEsol": 5.57, "RPBE": 5.48, "optB86b-vdW": 5.73}, {"member": "Ti", "r²SCAN": 7.03, "PBEsol": 7.28, "RPBE": 7.04, "optB86b-vdW": 7.15}, {"member": "Cr", "r²SCAN": 7.11, "PBEsol": 7.02, "RPBE": 6.69, "optB86b-vdW": 6.95}, {"member": "Mn", "r²SCAN": 6.47, "PBEsol": 6.58, "RPBE": 6.26, "optB86b-vdW": 6.51}, {"member": "Fe", "r²SCAN": 6.23, "PBEsol": 6.12, "RPBE": 5.95, "optB86b-vdW": 6.13}, {"member": "Co", "r²SCAN": 5.81, "PBEsol": 5.77, "RPBE": 5.68, "optB86b-vdW": 5.79}, {"member": "Ni", "r²SCAN": 4.96, "PBEsol": 4.95, "RPBE": 4.9, "optB86b-vdW": 4.98}, {"member": "Cu", "r²SCAN": 5.46, "PBEsol": 5.54, "RPBE": 5.51, "optB86b-vdW": 5.58}, {"member": "Zn", "r²SCAN": 6.27, "PBEsol": 6.39, "RPBE": 6.39, "optB86b-vdW": 6.44}, {"member": "Ga", "r²SCAN": 6.88, "PBEsol": 6.98, "RPBE": 6.95, "optB86b-vdW": 7.06}, {"member": "Ge", "note": "In its lowest form the guest has taken a host atom's site, and pushed that atom out.", "r²SCAN": 6.89, "PBEsol": 6.35, "RPBE": 6.56, "optB86b-vdW": 6.64}, {"member": "Nb", "r²SCAN": 9.65, "PBEsol": 9.96, "RPBE": 9.42, "optB86b-vdW": 9.82}, {"member": "Mo", "r²SCAN": 9.76, "PBEsol": 9.97, "RPBE": 9.38, "optB86b-vdW": 9.84}, {"member": "Ru", "r²SCAN": 8.67, "PBEsol": 8.79, "RPBE": 8.34, "optB86b-vdW": 8.72}, {"member": "Rh", "note": "In its lowest form the guest has taken a host atom's site, and pushed that atom out.", "r²SCAN": 7.43, "PBEsol": 7.24, "RPBE": 7.04, "optB86b-vdW": 7.33}, {"member": "Pd", "note": "In its lowest form the guest has taken a host atom's site, and pushed that atom out.", "r²SCAN": 7.11, "PBEsol": 6.78, "RPBE": 6.71, "optB86b-vdW": 6.94}, {"member": "Ag", "note": "In its lowest form the guest has taken a host atom's site, and pushed that atom out.", "r²SCAN": 8.53, "PBEsol": 8.08, "RPBE": 8.15, "optB86b-vdW": 8.29}, {"member": "Cd", "note": "In its lowest form the guest has taken a host atom's site, and pushed that atom out.", "r²SCAN": 9.39, "PBEsol": 8.91, "RPBE": 9.04, "optB86b-vdW": 9.14}, {"member": "In", "note": "In its lowest form the guest has taken a host atom's site, and pushed that atom out.", "r²SCAN": 10.06, "PBEsol": 9.44, "RPBE": 9.7, "optB86b-vdW": 9.72}, {"member": "Sn", "note": "In its lowest form the guest has taken a host atom's site, and pushed that atom out.", "r²SCAN": 10.19, "PBEsol": 9.61, "RPBE": 9.73, "optB86b-vdW": 9.87}, {"member": "Sb", "note": "In its lowest form the guest has taken a host atom's site, and pushed that atom out.", "r²SCAN": 9.71, "PBEsol": 9.68, "RPBE": 9.36, "optB86b-vdW": 9.64}, {"member": "Ta", "r²SCAN": 9.61, "PBEsol": 9.97, "RPBE": 9.45, "optB86b-vdW": 9.81}, {"member": "W", "r²SCAN": 10.0, "PBEsol": 10.27, "RPBE": 9.65, "optB86b-vdW": 10.12}, {"member": "Re", "r²SCAN": 10.04, "PBEsol": 10.14, "RPBE": 9.61, "optB86b-vdW": 10.01}, {"member": "Os", "r²SCAN": 9.48, "PBEsol": 9.63, "RPBE": 9.09, "optB86b-vdW": 9.51}, {"member": "Ir", "note": "In its lowest form the guest has taken a host atom's site, and pushed that atom out.", "r²SCAN": 8.11, "PBEsol": 8.02, "RPBE": 7.68, "optB86b-vdW": 8.03}, {"member": "Pt", "note": "In its lowest form the guest has taken a host atom's site, and pushed that atom out.", "r²SCAN": 7.04, "PBEsol": 6.9, "RPBE": 6.66, "optB86b-vdW": 6.98}, {"member": "Au", "note": "In its lowest form the guest has taken a host atom's site, and pushed that atom out.", "r²SCAN": 7.8, "PBEsol": 7.98, "RPBE": 7.49, "optB86b-vdW": 7.82}], "agreement": {"margin": 0.05, "PBEsol against r²SCAN": {"on_each_member's_sign": {"agree": 33, "disagree": 0}, "on_each_pair's_order": {"agree": 485, "disagree": 22, "too_close_to_tell": 21}, "mean_difference": -0.0206, "mean_absolute_difference_as_percent_of_the_mean_size": 2.8, "mean_absolute_difference_in_changes_between_members_as_percent_of_their_mean_size": 13.8}, "RPBE against r²SCAN": {"on_each_member's_sign": {"agree": 33, "disagree": 0}, "on_each_pair's_order": {"agree": 498, "disagree": 10, "too_close_to_tell": 20}, "mean_difference": -0.219, "mean_absolute_difference_as_percent_of_the_mean_size": 3.4, "mean_absolute_difference_in_changes_between_members_as_percent_of_their_mean_size": 10.0}, "optB86b-vdW against r²SCAN": {"on_each_member's_sign": {"agree": 33, "disagree": 0}, "on_each_pair's_order": {"agree": 498, "disagree": 13, "too_close_to_tell": 17}, "mean_difference": -0.0179, "mean_absolute_difference_as_percent_of_the_mean_size": 1.6, "mean_absolute_difference_in_changes_between_members_as_percent_of_their_mean_size": 7.7}}}, {"quantity": "the migration barrier as an interstitial, along the easiest direction, in eV", "methods_and_checks": ["Calculated in the DFT code at 0 K, at r²SCAN's structures, which began from a learned potential's search. The other methods are single points. Interstitials' barriers in compounds haven't been checked against measurements."], "members": [{"member": "Li", "r²SCAN": 1.6, "PBEsol": 1.61, "RPBE": 1.5, "optB86b-vdW": 1.58}, {"member": "Be", "r²SCAN": 1.72, "PBEsol": 1.81, "RPBE": 1.64, "optB86b-vdW": 1.7}, {"member": "Na", "r²SCAN": 1.18, "PBEsol": 1.19, "RPBE": 1.07, "optB86b-vdW": 1.18}, {"member": "Mg", "r²SCAN": 1.62, "PBEsol": 1.56, "RPBE": 1.49, "optB86b-vdW": 1.57}, {"member": "Al", "r²SCAN": 2.25, "PBEsol": 2.12, "RPBE": 2.08, "optB86b-vdW": 2.11}, {"member": "Si", "r²SCAN": 2.49, "PBEsol": 2.35, "RPBE": 2.3, "optB86b-vdW": 2.28}, {"member": "Ti", "r²SCAN": 1.88, "PBEsol": 1.68, "RPBE": 1.73, "optB86b-vdW": 1.71}, {"member": "Cr", "r²SCAN": 1.5, "PBEsol": 1.27, "RPBE": 1.36, "optB86b-vdW": 1.28}, {"member": "Mn", "r²SCAN": 1.45, "PBEsol": 1.03, "RPBE": 1.21, "optB86b-vdW": 1.03}, {"member": "Fe", "r²SCAN": 1.29, "PBEsol": 0.99, "RPBE": 1.09, "optB86b-vdW": 0.97}, {"member": "Co", "r²SCAN": 0.99, "PBEsol": 0.8, "RPBE": 0.8, "optB86b-vdW": 0.76}, {"member": "Ni", "r²SCAN": 1.24, "PBEsol": 1.22, "RPBE": 1.15, "optB86b-vdW": 1.17}, {"member": "Cu", "r²SCAN": 1.49, "PBEsol": 1.51, "RPBE": 1.39, "optB86b-vdW": 1.43}, {"member": "Zn", "r²SCAN": 1.72, "PBEsol": 1.72, "RPBE": 1.59, "optB86b-vdW": 1.64}, {"member": "Ga", "r²SCAN": 1.98, "PBEsol": 1.92, "RPBE": 1.81, "optB86b-vdW": 1.85}, {"member": "Ge", "note": "In its lowest form the guest has taken a host atom's site, and pushed that atom out.", "r²SCAN": 2.88, "PBEsol": 3.26, "RPBE": 2.93, "optB86b-vdW": 3.03}, {"member": "Nb", "r²SCAN": 1.54, "PBEsol": 1.29, "RPBE": 1.33, "optB86b-vdW": 1.3}, {"member": "Mo", "r²SCAN": 0.91, "PBEsol": 0.66, "RPBE": 0.78, "optB86b-vdW": 0.69}, {"member": "Ru", "r²SCAN": 0.89, "PBEsol": 0.77, "RPBE": 0.81, "optB86b-vdW": 0.79}, {"member": "Rh", "note": "In its lowest form the guest has taken a host atom's site, and pushed that atom out.", "r²SCAN": 1.51, "PBEsol": 1.72, "RPBE": 1.54, "optB86b-vdW": 1.56}, {"member": "Pd", "note": "In its lowest form the guest has taken a host atom's site, and pushed that atom out.", "r²SCAN": 1.98, "PBEsol": 2.38, "RPBE": 2.1, "optB86b-vdW": 2.15}, {"member": "Ag", "note": "In its lowest form the guest has taken a host atom's site, and pushed that atom out.", "r²SCAN": 2.41, "PBEsol": 2.84, "RPBE": 2.51, "optB86b-vdW": 2.58}, {"member": "Cd", "note": "In its lowest form the guest has taken a host atom's site, and pushed that atom out.", "r²SCAN": 2.73, "PBEsol": 3.25, "RPBE": 2.91, "optB86b-vdW": 2.96}, {"member": "In", "note": "In its lowest form the guest has taken a host atom's site, and pushed that atom out.", "r²SCAN": 2.91, "PBEsol": 3.57, "RPBE": 3.09, "optB86b-vdW": 3.25}, {"member": "Sn", "note": "In its lowest form the guest has taken a host atom's site, and pushed that atom out.", "r²SCAN": 3.45, "PBEsol": 3.98, "RPBE": 3.54, "optB86b-vdW": 3.7}, {"member": "Sb", "note": "In its lowest form the guest has taken a host atom's site, and pushed that atom out.", "r²SCAN": 4.6, "PBEsol": 4.46, "RPBE": 4.45, "optB86b-vdW": 4.52}, {"member": "Ta", "r²SCAN": 1.85, "PBEsol": 1.55, "RPBE": 1.61, "optB86b-vdW": 1.58}, {"member": "W", "r²SCAN": 1.3, "PBEsol": 1.0, "RPBE": 1.14, "optB86b-vdW": 0.99}, {"member": "Re", "r²SCAN": 0.56, "PBEsol": 0.49, "RPBE": 0.54, "optB86b-vdW": 0.54}, {"member": "Os", "r²SCAN": 1.09, "PBEsol": 0.91, "RPBE": 1.0, "optB86b-vdW": 0.97}, {"member": "Ir", "note": "In its lowest form the guest has taken a host atom's site, and pushed that atom out.", "r²SCAN": 1.78, "PBEsol": 1.94, "RPBE": 1.77, "optB86b-vdW": 1.81}, {"member": "Pt", "note": "In its lowest form the guest has taken a host atom's site, and pushed that atom out.", "r²SCAN": 2.54, "PBEsol": 2.79, "RPBE": 2.56, "optB86b-vdW": 2.62}, {"member": "Au", "note": "In its lowest form the guest has taken a host atom's site, and pushed that atom out.", "r²SCAN": 3.23, "PBEsol": 3.11, "RPBE": 3.18, "optB86b-vdW": 3.2}], "agreement": {"margin": 0.05, "PBEsol against r²SCAN": {"on_each_member's_sign": {"agree": 33, "disagree": 0}, "on_each_pair's_order": {"agree": 477, "disagree": 19, "too_close_to_tell": 32}, "mean_difference": 0.00576, "mean_absolute_difference_as_percent_of_the_mean_size": 11.4, "mean_absolute_difference_in_changes_between_members_as_percent_of_their_mean_size": 33.2}, "RPBE against r²SCAN": {"on_each_member's_sign": {"agree": 33, "disagree": 0}, "on_each_pair's_order": {"agree": 495, "disagree": 2, "too_close_to_tell": 31}, "mean_difference": -0.0776, "mean_absolute_difference_as_percent_of_the_mean_size": 6.6, "mean_absolute_difference_in_changes_between_members_as_percent_of_their_mean_size": 14.1}, "optB86b-vdW against r²SCAN": {"on_each_member's_sign": {"agree": 33, "disagree": 0}, "on_each_pair's_order": {"agree": 486, "disagree": 10, "too_close_to_tell": 32}, "mean_difference": -0.0624, "mean_absolute_difference_as_percent_of_the_mean_size": 8.0, "mean_absolute_difference_in_changes_between_members_as_percent_of_their_mean_size": 21.8}}}]}